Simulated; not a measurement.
{"property": "nucleation of a metal on a surface: a small cluster, flat against heaped", "metal": "Ag", "atoms": 2, "substrate": "monolayer 1T-HfS₂", "series": ["Ag clusters on monolayer 1T-HfS₂, by the number of atoms", "Clusters of 2 atoms on monolayer 1T-HfS₂, by the metal", "Clusters of 2 Ag atoms, by the substrate"], "slab": "It's one free-standing layer. Its cell has 48 atoms.", "method": "Plane-wave PAW DFT in our DFT code, with a dipole correction, a 2×2 k-mesh and 0.03 eV of Gaussian smearing, from which the energies are extrapolated to none. r²SCAN+rVV10 (cutoff 450 eV) chose the structures. PBEsol (420 eV) and rev-vdW-DF2 (420 eV) relaxed those again wherever they give a value, with no wider search. Each of these has its own lattice constant. HSE06+D3(BJ) (420 eV) gives single points on r²SCAN+rVV10's structures. In our DFT code each final energy had a search for lower electronic states with collinear spins, which doesn't try every magnetic order. There is no spin–orbit, zero-point or thermal term, and no vibrations were calculated. The free atom is in each method's lowest state, which needn't be the real atom's.", "search": "The learned potentials PET-MAD-S v1.6.0 and PET-OMat-S v1.0.0 (with D3) and a third one relaxed 350 random, grown and altered starts, and any that split or came within 4.3 Å of its periodic image was dropped. r²SCAN+rVV10 at 450 eV on a 1×1 k-mesh shifted off Γ began to relax 16 of their low structures, and went on with 8, of which 4 had the full settings. A potential also chose some of the relaxations' steps, but every structure here ends on DFT's own forces (at most 0.06 eV/Å, or 0.08 in the other relaxed methods).", "definitions": "A cluster is heaped if an atom sits on top of others, or stands over 1.2 Å above one and clearly further from the slab, so an upright one counts. Any other is called flat, and can be tilted, puckered or even three-dimensional. Either may be a saddle. One under which a bond of the slab has parted counts apart, as reacted. Reactions, alloying and defects weren't searched for. But for their difference, the energies are of the lower of flat and heaped, and a positive binding is a gain.", "known_errors": "This method missed our own marks against measurements. In r²SCAN+rVV10, dimers' binding on metals had a median error of 47% (0.09 eV; always guessing the measured median gives 34%), too strong in 6 of 14, with the right sign in 10 of 11 changes over 0.1 eV. Lone atoms' binding, nearly all on metals, had a median error of 26% (0.53 eV; always guessing the measured median gives 15%), too strong in 21 of 26, with the right sign in 48 of 62 changes over 0.1 eV. Whether the flat cluster of six is the lower gave the observed wetting in 50 of 59 pairs, and wrongly said 'wets' in 9 and 'does not wet' in 0, while guessing that metals alone are wetted gets 50. No nitride, silica or passivated face was among these. A search of twice the effort from another seed, on 25 random pairs of this sort, ended over 0.1 eV lower for 8 of 129 structures and as much higher for 1 (by at most 1.2 eV, or 11% of that one's binding against free atoms). It found 6 forms that the first hadn't, and missed 3. With a denser mesh (and a metal one layer thicker) or a wider sheet, the binding per atom of 12 clusters of four against free atoms moved by at most 0.09 eV (2%). Heaped less flat moved by at most 0.11 eV (10% of its mean size), but for one case whose new search missed the lowest heap, by 2.0 eV.", "doubts": ["Some of these results are doubtful; see the notes after them."], "energies_eV": {"heaped less flat, for the whole cluster (positive if flat is lower)": {"r²SCAN+rVV10": 0.24, "PBEsol": 0.26, "rev-vdW-DF2": 0.11, "HSE06+D3(BJ)": 0.24}, "binding per atom, against lone adatoms": {"r²SCAN+rVV10": -0.02, "PBEsol": -0.13, "rev-vdW-DF2": 0.0, "HSE06+D3(BJ)": -0.02}, "binding of the last atom, against a lone adatom": {"r²SCAN+rVV10": -0.03, "PBEsol": -0.27, "rev-vdW-DF2": -0.01, "HSE06+D3(BJ)": -0.05}, "energy per atom over the bulk metal": {"r²SCAN+rVV10": 1.71, "PBEsol": 1.53, "rev-vdW-DF2": 1.46}, "binding per atom, against free atoms": {"r²SCAN+rVV10": 1.46, "PBEsol": 1.56, "rev-vdW-DF2": 1.31, "HSE06+D3(BJ)": 1.36}}, "agreement_on_the_sign": {"heaped less flat, for the whole cluster (positive if flat is lower)": "all 4 methods agree", "binding per atom, against lone adatoms": "too close to tell, as a value is within 0.04 eV of zero"}, "structures_in_r²SCAN+rVV10": {"surface_cell_ang": [[14.53, 0.0], [7.27, 12.59]], "flat": {"shape": "a line", "raised_atoms": 0, "distances_between_neighbours_ang": [2.68], "each_atom's_nearest_in_the_slab_ang": ["S 2.54", "S 2.58, S 2.74, S 2.74"], "heights_over_the_clean_slab's_highest_atom_but_H_ang": [1.99, 1.66], "largest_move_of_a_slab_atom_but_H_ang": 0.14, "bader_charge_e": 0.61, "atoms'_Hirshfeld_moments_muB": [-0.4, -0.3], "moment_of_the_cell_muB": -0.6, "work_function_eV": 4.69, "binding_within_the_cluster_lifted_off_and_frozen_eV": 1.71, "binding_of_that_frozen_cluster_to_the_slab_eV": 1.22, "distance_to_its_periodic_image_ang": 12.3, "atoms_from_its_middle_ang": ["Ag 1.15 -0.67 0.17", "Ag -1.15 0.67 -0.17"], "nearest_slab_atoms_ang": ["S 2.53 -1.45 -1.81", "S -2.87 1.67 -1.81", "S -1.06 -1.47 -1.87", "S 0.75 1.68 -1.87", "Hf -1.07 0.63 -3.40"]}, "heaped": {"shape": "a line", "raised_atoms": 1, "distances_between_neighbours_ang": [2.57], "each_atom's_nearest_in_the_slab_ang": ["S 4.76", "S 2.70, S 2.70, S 2.70"], "heights_over_the_clean_slab's_highest_atom_but_H_ang": [4.27, 1.7], "largest_move_of_a_slab_atom_but_H_ang": 0.12, "bader_charge_e": 0.19, "atoms'_Hirshfeld_moments_muB": [-0.1, -0.1], "moment_of_the_cell_muB": -0.1, "work_function_eV": 4.97, "binding_within_the_cluster_lifted_off_and_frozen_eV": 1.77, "binding_of_that_frozen_cluster_to_the_slab_eV": 0.91, "distance_to_its_periodic_image_ang": 14.5, "atoms_from_its_middle_ang": ["Ag 0.00 0.02 1.28", "Ag 0.00 -0.02 -1.28"], "nearest_slab_atoms_ang": ["S 0.00 -2.09 -3.01", "S 1.80 1.02 -3.01", "S -1.80 1.03 -3.01", "Hf 0.00 -0.01 -4.54"]}}, "states_in_HSE06+D3(BJ)": {"flat": {"moment_of_the_cell_muB": 0.0, "work_function_eV": 4.55}, "heaped": {"moment_of_the_cell_muB": 0.0, "highest_filled_and_lowest_empty_level_on_the_mesh_from_the_vacuum_eV": [-5.04, -4.91]}, "clean slab": {"band_edges_from_the_vacuum_on_a_3x3_mesh_through_Gamma_eV": [-7.02, -4.89]}, "D3's_part_of_heaped_less_flat_which_can_jump_with_coordination_eV": 0.28}, "lone_adatom": {"binding_against_the_free_atom_eV": {"r²SCAN+rVV10": 1.48, "PBEsol": 1.7, "rev-vdW-DF2": 1.31, "HSE06+D3(BJ)": 1.39}, "in_r²SCAN+rVV10": {"each_atom's_nearest_in_the_slab_ang": ["S 2.56, S 2.56, S 2.56"], "heights_over_the_clean_slab's_highest_atom_but_H_ang": [1.45], "largest_move_of_a_slab_atom_but_H_ang": 0.16, "bader_charge_e": 0.54, "atoms'_Hirshfeld_moments_muB": [0.0], "moment_of_the_cell_muB": 0.0, "work_function_eV": 4.6}}, "free_atom's_unpaired_electrons": {"r²SCAN+rVV10": 1.0, "PBEsol": 1.0, "rev-vdW-DF2": 1.0, "HSE06+D3(BJ)": 1.0, "r²SCAN+rVV10 in VASP": 1.0}, "bulk_metal_cohesive_energy_eV": {"r²SCAN+rVV10": 3.17, "PBEsol": 3.09, "rev-vdW-DF2": 2.77}, "clean_slab_in_r²SCAN+rVV10": {"band_edges_from_the_vacuum_on_a_3x3_mesh_through_Gamma_eV": [-6.71, -5.08]}, "notes_on_the_results": {"doubts": ["The program questioned the state or energy of the lone adatom in HSE06+D3(BJ) (excitonic_instability) and the flat cluster in HSE06+D3(BJ) (excitonic_instability)."]}, "run_times": ["relaxations with a learned potential, and not DFT, 6 runs (49 to 50 atoms): 1 to 5 s each on one shared H100.", "search for a cluster's structures on the learned potential PET-MAD-S v1.6.0, 2 runs (49 to 50 atoms): 83 to 92 s each on 8 vCPUs (AMD EPYC, Intel Xeon).", "search for a cluster's structures on the learned potential PET-OMat-S v1.0.0, 2 runs (49 to 50 atoms): 70 to 92 s each on 8 vCPUs (AMD EPYC, Intel Xeon).", "r²SCAN+rVV10 points of a first look at a cluster, in our DFT code, 10 runs (49 to 50 atoms): 159 to 409 s each on 8 vCPUs (AMD EPYC 9755, Intel Xeon).", "r²SCAN+rVV10 points of a first look at a cluster (first steps chosen on PET-MAD-S v1.6.0, corrected to them), in our DFT code, 7 runs (49 to 50 atoms): 165 to 464 s each on 8 vCPUs (AMD EPYC 9755).", "r²SCAN+rVV10 points of a first look at a cluster (first steps chosen on PET-OMat-S v1.0.0, corrected to them), in our DFT code, 5 runs (49 to 50 atoms): 163 to 286 s each on 8 vCPUs (AMD EPYC 9755).", "r²SCAN+rVV10 points that relax a cluster (first steps chosen on PET-MAD-S v1.6.0, corrected to them), in our DFT code, 2 runs (50 atoms): 343 to 1,563 s each on 8 vCPUs (AMD EPYC 9755, Intel Xeon).", "r²SCAN+rVV10 points that relax a cluster (first steps chosen on PET-OMat-S v1.0.0, corrected to them), in our DFT code, 2 runs (50 atoms): 140 to 347 s each on 8 vCPUs (AMD EPYC 9755).", "r²SCAN+rVV10 points that relax a cluster, in our DFT code, 2 runs (49 to 50 atoms): 38 to 87 s each on 8 vCPUs (AMD EPYC 9755, Intel Xeon).", "r²SCAN+rVV10 points that relax a cluster, with the search for lower states (first steps chosen on PET-OMat-S v1.0.0, corrected to them), in our DFT code, 2 runs (49 to 50 atoms): 695 to 968 s each on 16 vCPUs (AMD EPYC 9755, Intel Xeon).", "r²SCAN+rVV10 points that relax a cluster, with the search for lower states (first steps chosen on PET-MAD-S v1.6.0, corrected to them), in our DFT code, 2 runs (50 atoms): 498 to 665 s each on 16 vCPUs (AMD EPYC, Intel Xeon).", "r²SCAN+rVV10 points that relax a cluster, with the search for lower states, in our DFT code, 2 runs (49 to 50 atoms): 277 to 285 s each on 16 vCPUs (AMD EPYC).", "PBEsol points that relax a cluster, with the search for lower states (first steps chosen on PET-OMat-S v1.0.0, corrected to them), in our DFT code (50 atoms): 381 s on 16 vCPUs (Intel Xeon).", "rev-vdW-DF2 points that relax a cluster, with the search for lower states (first steps chosen on PET-OMat-S v1.0.0, corrected to them), in our DFT code (50 atoms): 757 s on 16 vCPUs (Intel Xeon).", "HSE06+D3(BJ) single point of a cluster on its slab, with the search for lower states, in our DFT code, 3 runs (49 to 50 atoms): 1,577 to 2,776 s each on 32 vCPUs (AMD EPYC 9755, Intel Xeon).", "r²SCAN+rVV10 single points of a cluster lifted off its slab, with the search for lower states, in our DFT code, 2 runs (2 atoms): 37 to 50 s each on 8 vCPUs (AMD EPYC 9755).", "PBEsol points that relax a cluster, with the search for lower states, in our DFT code, 2 runs (49 to 50 atoms): 174 to 238 s each on 16 vCPUs (Intel Xeon).", "rev-vdW-DF2 points that relax a cluster, with the search for lower states, in our DFT code, 2 runs (49 to 50 atoms): 146 to 341 s each on 16 vCPUs (AMD EPYC, AMD EPYC 9755).", "r²SCAN+rVV10 scan of a sheet's lattice constant in our DFT code (3 atoms): 15 s on 8 vCPUs (AMD EPYC).", "r²SCAN+rVV10 relaxation of a clean slab in our DFT code (48 atoms): 117 s on 16 vCPUs (AMD EPYC).", "test of whether clusters break a slab's bonds, on the learned potential PET-MAD-S v1.6.0 (52 atoms): 91 s on 4 vCPUs (AMD EPYC).", "test of whether clusters break a slab's bonds, on the learned potential PET-OMat-S v1.0.0 (52 atoms): 92 s on 4 vCPUs (AMD EPYC).", "PBEsol scan of a sheet's lattice constant in our DFT code (3 atoms): 12 s on 8 vCPUs (AMD EPYC).", "PBEsol relaxation of a clean slab in our DFT code, 2 runs (48 atoms): 10 to 64 s each on 16 vCPUs (AMD EPYC).", "rev-vdW-DF2 scan of a sheet's lattice constant in our DFT code (3 atoms): 22 s on 8 vCPUs (AMD EPYC).", "rev-vdW-DF2 relaxation of a clean slab in our DFT code, 2 runs (48 atoms): 16 to 144 s each on 16 vCPUs (AMD EPYC).", "r²SCAN+rVV10 single point of a clean slab, with the search for lower states, in our DFT code (48 atoms): 104 s on 16 vCPUs (AMD EPYC).", "r²SCAN+rVV10 states of a free atom in our DFT code (1 atoms): 28 s on 8 vCPUs (AMD EPYC).", "r²SCAN+rVV10 relaxation of a bulk metal in our DFT code (1 atoms): 8 s on 8 vCPUs (AMD EPYC).", "r²SCAN+rVV10 single point of a clean slab, for its band edges, in our DFT code (48 atoms): 10 s on one H200.", "PBEsol single point of a clean slab, with the search for lower states, in our DFT code (48 atoms): 49 s on 16 vCPUs (AMD EPYC).", "PBEsol states of a free atom in our DFT code (1 atoms): 9 s on 8 vCPUs (AMD EPYC).", "PBEsol relaxation of a bulk metal in our DFT code (1 atoms): 8 s on 8 vCPUs (AMD EPYC).", "rev-vdW-DF2 single point of a clean slab, with the search for lower states, in our DFT code (48 atoms): 61 s on 16 vCPUs (AMD EPYC).", "rev-vdW-DF2 states of a free atom in our DFT code (1 atoms): 23 s on 8 vCPUs (AMD EPYC).", "rev-vdW-DF2 relaxation of a bulk metal in our DFT code (1 atoms): 6 s on 8 vCPUs (AMD EPYC).", "HSE06+D3(BJ) single point of a clean slab, with the search for lower states, in our DFT code (48 atoms): 37 s on one H200.", "HSE06+D3(BJ) states of a free atom in our DFT code (1 atoms): 20 s on 8 vCPUs (AMD EPYC).", "HSE06+D3(BJ) single point of a clean slab, for its band edges, in our DFT code (48 atoms): 12 s on one H200."]}